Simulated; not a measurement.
{"series": "Core-level shifts of the host's atoms around a guest on a site of Be next to B on a site of Be in wurtzite BeO", "what_changes": "the guest and the charge, and with them at times the shape or the kind of site", "about": "These values are gathered from the members' own records, and the series may have further members that aren't given here. A pair of members is compared in the methods that have both. The methods disagree on it if two put it in opposite orders, each by more than any stated margin, and it's otherwise too close to tell if one is within that margin. Signs are counted likewise. A percentage is null where the mean size is within the margin. Agreement between methods doesn't show that they're right.", "quantities": [{"quantity": "the O 1s shift of any O that is bonded to H, or else of the defect's own O, or else of the one whose bonds it changes most, or if our count of bonds finds none, of the one within 5.5 Å that has the largest initial-state shift, against its own site in the perfect crystal (or, if it's on none, the mean of the sites), in eV", "methods_and_checks": ["Each is a ΔSCF shift in VASP, with a whole core hole, on r²SCAN's structure in a cell of 224 sites, and is positive for a higher binding energy. A small v is a vacancy. This method missed its lab check: r²SCAN's shifts of hosts' atoms were a mean 56% off those measured for the same bonds at surfaces, at interfaces and in films, mostly too large at charged defects and too small at neutral ones, and its shifts of guests were 89% off. That of Si–H in silicon had the wrong sign, and no metal's line was checked."], "members": [{"member": "B_Be–B_Be(-2)", "note": "The O is on or near a site of its own, 1.4 Å from the nearest part of the defect, and has 1 B at 1.40 Å and 2 Be at 1.54 to 1.58 Å.", "r²SCAN": -2.1, "HSE06": -2.11, "PBEsol": -2.04}, {"member": "B_Be–B_Be(0)", "note": "The O is on or near a site of its own, 1.4 Å from the nearest part of the defect, and has 1 B at 1.40 Å and 2 Be at 1.57 to 1.58 Å. Another O's initial-state shift in r²SCAN is the other way, +0.88 eV against this one's -0.68.", "r²SCAN": -0.69, "HSE06": -0.71, "PBEsol": -0.66}], "agreement": {"margin": 0.1, "all methods": {"on_each_member's_sign": {"agree": 2, "disagree": 0}, "on_each_pair's_order": {"agree": 1, "disagree": 0}}, "HSE06 against r²SCAN": {"on_each_member's_sign": {"agree": 2, "disagree": 0}, "on_each_pair's_order": {"agree": 1, "disagree": 0}, "mean_difference": -0.015, "mean_absolute_difference_as_percent_of_the_mean_size": 1.1, "mean_absolute_difference_in_changes_between_members_as_percent_of_their_mean_size": 0.7}, "PBEsol against r²SCAN": {"on_each_member's_sign": {"agree": 2, "disagree": 0}, "on_each_pair's_order": {"agree": 1, "disagree": 0}, "mean_difference": 0.045, "mean_absolute_difference_as_percent_of_the_mean_size": 3.2, "mean_absolute_difference_in_changes_between_members_as_percent_of_their_mean_size": 2.1}}}]}